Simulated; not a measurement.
{"material": "Pm-3m CuAu₃(110) on I-42d AgAlS₂(101)", "family": "metals on semiconductors and insulators", "design": {"substrate": "AgAlS2", "film": "CuAu3", "fit": 1}, "method": "One abrupt interface between two stoichiometric slabs in vacuum, at 0 K, with the film strained to the substrate. Indices are on the axes of each space group's standard setting. Each crystal was relaxed beforehand in r²SCAN+rVV10 in VASP. The learned potential PET-MAD ranked its faces and endings, and with D3 chose the arrangement, and but for magnetic metals and some other magnets set the film's thinning and inner displacements and each slab's far face, which DFT holds as they are. r²SCAN+rVV10 in our DFT code (PAW, 480 eV, dipole correction) relaxed up to 6 Å on each side of the interface, and the same atoms of each slab alone, for up to three pairs of endings. The values are those of the pair with the highest work of separation less the cost of its two cuts, which is the potential's less what the bare slabs gain in DFT. Band edges are those of the unstrained bulk crystals in HSE06, plus any spin–orbit shift from r²SCAN in VASP, lined up by the atoms' potentials in each slab's middle, and followed to the interface along any field there.", "check_against_measurements": {"summary": "The barriers were compared with published measurements on 249 pairs, whatever face was measured and with a pair's two barriers related by its measured gap, and were 0.45 eV off for electrons and 0.53 for holes (root mean square), with the largest misses on wide gaps. Their differences between two substrates under one metal beat predicting none, though for electrons only narrowly without the gaps of over 5 eV, but those between two metals on one substrate didn't: they were 0.44 eV off against 0.38, though 70% of those measured at 0.2 eV or more had the right sign. The works were compared with those of 62 pairs, mostly from liquid drops on ceramics or glass and then raised by 28% (the median by which the solid metals' calculated surface energies exceed their liquids' measured surface tensions), and were 0.76 J/m² too high on average, most of all on nitrides, SiC and diamond, and their differences were worse than predicting none (1.04 against 0.54 J/m²). The dipole is unchecked. Where two metals' barriers were calculated to differ by 0.65 eV or more, the measured difference was typically a third of that, so a ranking of metals is the calculation's, and may not hold in real contacts. The 25 electron barriers that were calculated at 0.6 eV or less, with 1.5 eV or more for holes, were 0.5 eV too low on average. About a fifth of the library was added after this comparison: most of its magnets, ordered alloys and semimetals, every crystal of over 24 atoms, and those with Pr, Nd or a noble gas. Eleven electron barriers with those metals, seven of them Cr's, were then 0.77 eV off, or 0.43 without Cr on BN, which was 2.2 eV too low. Three more were stopped unfinished.", "properties": {"electron barrier": {"bar": "missed, with an error in a change of substrate of 0.63 eV, against a bar of 0.40 and 1.31 for predicting no change", "least_change_taken_as_resolved": "0.65 eV"}, "hole barrier": {"bar": "missed, with an error in a change of substrate of 0.80 eV, against a bar of 0.40 and 1.71 for predicting no change", "least_change_taken_as_resolved": "0.8 eV"}}, "failed": {"a barrier's change between two metals on one substrate": "an error of 0.44 eV, against a bar of 0.40 and 0.38 for predicting no change", "work of separation": "an error in a change of 1.04 J/m², against a bar of 0.45 and 0.54 for predicting no change"}}, "known_limit": "Against measurements of liquid metals on crystals with a gap, this method's works of separation did worse than predicting no change. They are those of ideal, clean faces, and can be many times the measured ones, above all on diamond, SiC and nitrides. Our DFT code often warns that a k-mesh, which is shifted off Γ, lacks the crystal's symmetry. For 107 bulk crystals with that warning, the HSE06 gaps were within 0.1 eV of VASP's. Its effect on the slabs is untested.", "warnings": ["Nothing tests how far the two crystals would react in time, or whether this interface could be grown. Other faces, endings or oxygen contents can give very different values."], "caution": "Some of these results are doubtful; see the notes after them.", "substrate": {"formula": "AgAlS2", "space_group": "I-42d", "lattice_lengths_A": [5.707, 5.707, 10.278], "face": "(101)", "cells_in_the_ending": 1, "outer_planes_before_relaxing": "Ag, S at 0.6 Å, Ag at 1.2 Å, S at 2.1 Å", "on_the_relaxed_bare_face": "each element's outermost atom lies at a depth of 0.0 Å for S, 0.4 Å for Ag and 2.0 Å for Al", "hse06_gap_eV": 3.19, "r2scan_rvv10_gap_without_spin_orbit_coupling_eV": 2.51, "spin_orbit_coupling_included": true, "bare_ionisation_energy_eV": 6.63, "bare_electron_affinity_eV": 3.44}, "film": {"formula": "CuAu3", "space_group": "Pm-3m", "lattice_lengths_A": [3.999, 3.999, 3.999], "face": "(110)", "cells_in_the_ending": 1, "outer_planes_before_relaxing": "CuAu, Au₂ at 1.4 Å, CuAu at 2.8 Å", "on_the_relaxed_bare_face": "each element's outermost atom lies at a depth of 0.0 Å for Au and 0.1 Å for Cu", "note": "The lattice lengths are the unstrained crystal's, and the bare levels the strained film's.", "bare_work_function_eV": 4.71}, "fit": "3 cells of CuAu₃(110) on 2 of AgAlS₂(101), with [1-10] along [010], in 67.1 Å² and 124 atoms; the film is strained by +0.9% and −2.0% in the plane and +1.2% along its normal", "values": {"electron_barrier_eV": 1.61, "hole_barrier_eV": 1.58, "work_of_separation_J_per_m2": 1.41, "shortest_distance_across_A": 2.22, "interface_dipole_eV": -0.34}, "standard_errors": {"work_of_separation_J_per_m2": 0.05, "electron_barrier_eV": 0.14, "hole_barrier_eV": 0.14, "interface_dipole_eV": 0.05, "shortest_distance_across_A": 0.11}, "definitions": {"electron_barrier_eV": "The substrate's conduction edge less the Fermi level.", "hole_barrier_eV": "The Fermi level less the substrate's valence edge.", "work_of_separation_J_per_m2": "The energy to part the interface into two relaxed slabs, with the film still strained.", "shortest_distance_across_A": "The shortest distance between an atom of the substrate and one of the film.", "interface_dipole_eV": "How far joining raises the film's levels against the substrate's, from where a common vacuum level puts them.", "standard_errors": "Rough allowances for tied endings, a field in a slab, charge in r²SCAN's bands or a semimetal's gap on the k-mesh. They aren't statistical, and leave out the method's own error."}, "search": ["the learned potential PET-MAD, with D3's dispersion, relaxed 64 placings of 6 pairs of endings, and has a work of separation of 1.43 J/m² for this one", "AgAlS₂ ends, before relaxing and in one cell of its face, in Ag, S at 0.6 Å, Ag at 1.2 Å, S at 2.1 Å", "CuAu₃ ends, before relaxing and in one cell of its face, in CuAu, Au₂ at 1.4 Å, CuAu at 2.8 Å"], "other_endings": ["in the same DFT with CuAu₃ ending in Au, CuAu at 1.4 Å, Au₂ at 2.8 Å (the cut goes through a plane of Au₂, and leaves it partly filled, with Au), which ranks 0.02 J/m² behind: electron barrier 1.89 eV, hole barrier 1.30 eV, dipole −0.43 eV and work of separation 1.50 J/m², with a bare work function of 4.90 eV for CuAu₃ and Au–S nearest across (its joined cell's furthest atom, of Ag, moved 1.80 Å; less sure, for a rearranged joined cell and the start of a reaction or of mixing)", "in the same DFT with CuAu₃ ending in Au₂, CuAu at 1.4 Å, Au₂ at 2.8 Å, which ranks 0.15 J/m² behind: electron barrier 1.73 eV, hole barrier 1.47 eV, dipole −0.08 eV and work of separation 1.27 J/m², with a bare work function of 5.09 eV for CuAu₃ and Au–S nearest across (its joined cell's furthest atom, of Ag, moved 1.64 Å; less sure, for a rearranged joined cell)", "another pair of endings ties with the first, in this ranking or in the potential's alone, so its values could have come first"], "bonding": "shortest distance across 2.22 Å (Cu–S, the film's atom first); contacts within 1.17 times their covalent radii and 0.7 Å of both atoms' shortest: Cu–S 1.5 per nm² at 2.22 Å, Au–S 3.0 per nm² at 2.48–2.56 Å, Cu–Ag 7.5 per nm² at 2.61–3.19 Å, Au–Ag 14.9 per nm² at 2.75–3.06 Å", "structure": {"cell_A": [[5.708, 0.0, 0.0], [0.0, 11.756, 0.0], [0.0, 0.0, 46.08]], "symbols": "S Al S Al S Ag S Ag S Al S Al S Ag S Ag S Al S Al S Ag S Ag S Al S Al S Ag S Ag S Al S Al S Ag S Ag S Al S Al S Ag S Ag S Al S Al S Ag S Ag S Al S Al S Ag S Ag Au Au Cu Au Au Au Cu Au Au Au Cu Au Au Au Cu Au Au Au Cu Au Au Au Cu Au Au Au Cu Au Au Au Cu Au Au Au Cu Au Au Au Cu Au Au Au Cu Au Au Au Cu Au Au Au Cu Au Au Au Cu Au Au Au Cu Au", "substrate_atoms": 64, "positions_from_the_learned_potential_A": [[4.21, 0.35, 6.58], [3.22, 1.97, 7.59], [4.09, 3.97, 7.38], [2.83, 5.67, 8.13], [1.32, 1.6, 8.65], [5.57, 3.59, 9.39], [1.69, 5.25, 10.06], [2.86, 1.19, 10.64], [4.28, 3.14, 11.52], [2.85, 4.83, 11.93], [1.18, 0.77, 12.55], [0.0, 2.58, 13.18], [1.43, 4.28, 13.58], [2.85, 0.34, 14.42], [4.53, 2.15, 15.05], [2.85, 3.97, 15.67], [1.43, 0.03, 16.51], [0.0, 1.72, 16.92], [1.18, 3.54, 17.54], [0.0, 5.35, 18.17], [4.28, 1.17, 18.57], [2.85, 3.11, 19.41], [4.53, 4.92, 20.04], [5.63, 0.8, 20.71], [1.4, 2.74, 21.46], [5.65, 4.4, 21.94], [3.98, 0.34, 22.61], [2.76, 2.18, 23.19], [4.23, 3.84, 23.62], [5.41, 11.57, 24.59], [1.43, 1.81, 24.95], [5.65, 5.53, 25.35], [1.36, 6.23, 6.58], [0.36, 7.85, 7.59], [1.23, 9.85, 7.38], [5.68, 11.55, 8.13], [4.17, 7.48, 8.65], [2.72, 9.46, 9.39], [4.54, 11.13, 10.06], [0.01, 7.07, 10.64], [1.43, 9.01, 11.52], [0.0, 10.71, 11.93], [4.03, 6.64, 12.55], [2.85, 8.46, 13.18], [4.28, 10.15, 13.58], [0.0, 6.21, 14.42], [1.68, 8.03, 15.05], [5.71, 9.85, 15.67], [4.28, 5.91, 16.51], [2.85, 7.6, 16.92], [4.03, 9.42, 17.54], [2.85, 11.23, 18.17], [1.43, 7.05, 18.57], [0.0, 8.99, 19.41], [1.68, 10.8, 20.04], [2.73, 6.61, 20.72], [4.23, 8.59, 21.37], [2.83, 10.29, 21.88], [1.18, 6.15, 22.69], [5.68, 8.04, 23.0], [1.32, 9.78, 23.47], [2.74, 5.61, 25.0], [4.27, 7.69, 24.69], [3.15, 9.84, 25.36], [3.05, 5.68, 39.5], [0.06, 5.68, 39.5], [4.4, 3.72, 38.2], [1.55, 3.72, 38.18], [0.13, 5.68, 36.68], [2.96, 5.68, 36.67], [1.54, 3.72, 35.27], [4.4, 3.72, 35.28], [2.97, 5.68, 33.84], [0.12, 5.68, 33.84], [4.4, 3.72, 32.41], [1.55, 3.72, 32.41], [0.12, 5.7, 30.99], [2.97, 5.71, 30.96], [1.56, 3.71, 29.57], [4.39, 3.73, 29.62], [3.0, 5.61, 28.0], [0.18, 5.59, 28.14], [4.39, 3.67, 26.89], [1.55, 3.64, 26.61], [3.05, 9.6, 39.5], [0.06, 9.6, 39.5], [4.4, 7.64, 38.2], [1.55, 7.64, 38.18], [0.13, 9.6, 36.68], [2.96, 9.6, 36.67], [1.54, 7.64, 35.27], [4.4, 7.64, 35.28], [2.97, 9.6, 33.84], [0.12, 9.6, 33.84], [4.4, 7.64, 32.41], [1.55, 7.64, 32.41], [0.13, 9.58, 30.98], [2.98, 9.57, 30.99], [1.55, 7.64, 29.53], [4.42, 7.63, 29.5], [2.94, 9.63, 28.14], [0.13, 9.68, 28.02], [4.49, 7.65, 26.9], [1.54, 7.63, 26.75], [3.05, 1.76, 39.5], [0.06, 1.76, 39.5], [4.4, 11.56, 38.2], [1.55, 11.56, 38.18], [0.13, 1.76, 36.68], [2.96, 1.76, 36.67], [1.54, 11.56, 35.27], [4.4, 11.56, 35.28], [2.97, 1.76, 33.84], [0.12, 1.76, 33.84], [4.4, 11.56, 32.41], [1.55, 11.56, 32.41], [0.12, 1.77, 31.02], [2.97, 1.76, 31.02], [1.54, 11.57, 29.55], [4.4, 11.56, 29.64], [2.96, 1.79, 28.16], [0.09, 1.78, 28.14], [4.36, 11.61, 26.98], [1.55, 11.65, 26.67]], "relaxed_positions_A": [[4.21, 0.35, 6.58], [3.22, 1.97, 7.59], [4.09, 3.97, 7.38], [2.83, 5.67, 8.13], [1.32, 1.6, 8.65], [5.57, 3.59, 9.39], [1.69, 5.25, 10.06], [2.86, 1.19, 10.64], [4.28, 3.14, 11.52], [2.85, 4.83, 11.93], [1.18, 0.77, 12.55], [0.0, 2.58, 13.18], [1.43, 4.28, 13.58], [2.85, 0.34, 14.42], [4.53, 2.15, 15.05], [2.85, 3.97, 15.67], [1.43, 0.03, 16.51], [0.0, 1.72, 16.92], [1.18, 3.54, 17.54], [0.0, 5.35, 18.17], [4.28, 1.17, 18.57], [2.85, 3.11, 19.41], [4.53, 4.92, 20.04], [5.61, 0.79, 20.72], [1.4, 2.72, 21.47], [5.64, 4.38, 21.94], [3.97, 0.33, 22.63], [2.75, 2.16, 23.21], [4.22, 3.84, 23.61], [5.4, 11.54, 24.62], [1.41, 1.8, 24.97], [5.67, 5.53, 25.35], [1.36, 6.23, 6.58], [0.36, 7.85, 7.59], [1.23, 9.85, 7.38], [5.68, 11.55, 8.13], [4.17, 7.48, 8.65], [2.72, 9.46, 9.39], [4.54, 11.13, 10.06], [0.01, 7.07, 10.64], [1.43, 9.01, 11.52], [0.0, 10.71, 11.93], [4.03, 6.64, 12.55], [2.85, 8.46, 13.18], [4.28, 10.15, 13.58], [0.0, 6.21, 14.42], [1.68, 8.03, 15.05], [5.71, 9.85, 15.67], [4.28, 5.91, 16.51], [2.85, 7.6, 16.92], [4.03, 9.42, 17.54], [2.85, 11.23, 18.17], [1.43, 7.05, 18.57], [0.0, 8.99, 19.41], [1.68, 10.8, 20.04], [2.71, 6.6, 20.73], [4.22, 8.58, 21.36], [2.83, 10.28, 21.88], [1.17, 6.14, 22.69], [5.67, 8.04, 22.99], [1.32, 9.76, 23.46], [2.75, 5.62, 25.01], [4.27, 7.68, 24.69], [3.11, 9.82, 25.36], [3.05, 5.69, 39.5], [0.07, 5.69, 39.51], [4.41, 3.73, 38.2], [1.56, 3.73, 38.18], [0.14, 5.69, 36.68], [2.96, 5.69, 36.67], [1.55, 3.73, 35.27], [4.41, 3.73, 35.28], [2.98, 5.69, 33.84], [0.13, 5.69, 33.84], [4.41, 3.73, 32.41], [1.55, 3.73, 32.41], [0.12, 5.71, 30.99], [2.96, 5.72, 30.94], [1.56, 3.71, 29.58], [4.4, 3.74, 29.62], [3.03, 5.61, 27.99], [0.19, 5.59, 28.13], [4.41, 3.66, 26.9], [1.58, 3.64, 26.62], [3.05, 9.61, 39.5], [0.07, 9.6, 39.51], [4.41, 7.65, 38.2], [1.56, 7.65, 38.18], [0.14, 9.61, 36.68], [2.96, 9.61, 36.67], [1.55, 7.65, 35.27], [4.41, 7.65, 35.28], [2.98, 9.61, 33.84], [0.13, 9.61, 33.84], [4.41, 7.65, 32.41], [1.55, 7.65, 32.41], [0.14, 9.58, 30.97], [2.99, 9.57, 30.99], [1.56, 7.65, 29.56], [4.42, 7.64, 29.5], [2.95, 9.64, 28.13], [0.14, 9.69, 28.03], [4.51, 7.66, 26.9], [1.55, 7.62, 26.82], [3.05, 1.77, 39.5], [0.07, 1.77, 39.51], [4.41, 11.57, 38.2], [1.56, 11.56, 38.18], [0.14, 1.77, 36.68], [2.96, 1.77, 36.67], [1.55, 11.57, 35.27], [4.41, 11.56, 35.28], [2.98, 1.77, 33.84], [0.13, 1.77, 33.84], [4.41, 11.57, 32.41], [1.55, 11.57, 32.41], [0.13, 1.77, 31.02], [2.98, 1.77, 31.02], [1.55, 11.59, 29.57], [4.41, 11.56, 29.65], [2.97, 1.8, 28.17], [0.11, 1.78, 28.16], [4.35, 11.61, 27.01], [1.55, 11.66, 26.69]], "largest_force_eV_per_A": 0.017}, "notes_on_the_results": {"warnings": ["The joined cell has rearranged, moving an atom of Ag in AgAlS₂ by 1.9 Å, and another search could end elsewhere."]}, "run_times": ["structure search with the learned potential PET-MAD and D3 (124 atoms): 367 s on 16 vCPUs (AMD EPYC).", "r²SCAN+rVV10 potentials and edges of a bulk crystal in our DFT code (8 atoms): 5 s on 16 vCPUs (AMD EPYC).", "HSE06 band edges of a bulk crystal in our DFT code (8 atoms): 9 s on 16 vCPUs (AMD EPYC).", "r²SCAN+rVV10 relaxation of a slab in our DFT code, 7 runs (60 to 124 atoms): 62 to 295 s each on 16 vCPUs (AMD EPYC, Intel Xeon).", "r²SCAN+rVV10 single point of a slab in our DFT code, 7 runs (60 to 124 atoms): 100 to 445 s each on 16 vCPUs (Intel Xeon)."]}